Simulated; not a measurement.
{"series": "Adsorption of the halogens on bare monoclinic ZrO₂(-111)", "what_changes": "the halogen", "about": "These values are gathered from the members' own records, and the series may have further members that aren't given here. A pair of members is compared in the methods that have both. The methods disagree on it if two put it in opposite orders, each by more than any stated margin, and it's otherwise too close to tell if one is within that margin. Signs are counted likewise. A percentage is null where the mean size is within the margin. Agreement between methods doesn't show that they're right.", "quantities": [{"quantity": "adsorption energy, in eV", "methods_and_checks": ["Plane-wave PAW DFT, with one adsorbate in a periodic slab's cell. A learned potential proposed the poses, r²SCAN+rVV10 relaxed the best, and the other functionals took its lowest structure, which they relaxed again on metals and left as it was elsewhere, so another form may be lower in them. Each value is for the lowest structure found in which the adsorbate stays whole, counted from the clean slab and the free adsorbate, and is negative for binding. A member that reacted in every start, or in effect in its lowest structure, is missing. Reactions weren't searched for and no barrier was calculated, so a member with no remark on a lower product may be only metastable too. Members can also differ in their cell, as each one's coverage shows, and unlike surfaces in their slab's thickness and in how fully they're ended."], "members": [{"member": "Cl2", "note": "0.8 per nm²; Cl bonded to the surface's Zr at 2.68 Å; the search also met a lower product of a reaction, at -1.52 eV in r²SCAN+rVV10; its class is unchecked against measurements", "r²SCAN+rVV10": -0.74, "rev-vdW-DF2": -0.66, "RPBE-D3": -0.54, "HSE06-D3": -0.68, "ωB97M-V": -0.48}, {"member": "Br2", "note": "0.8 per nm²; Br bonded to the surface's Zr at 2.77 Å; the search also met a lower product of a reaction, at -1.18 eV in r²SCAN+rVV10; its class is unchecked against measurements", "r²SCAN+rVV10": -0.87, "rev-vdW-DF2": -0.77, "RPBE-D3": -0.67, "HSE06-D3": -0.89, "ωB97M-V": -0.64}], "agreement": {"margin": 0.05, "all methods": {"on_each_member's_sign": {"agree": 2, "disagree": 0}, "on_each_pair's_order": {"agree": 1, "disagree": 0}}, "rev-vdW-DF2 against r²SCAN+rVV10": {"on_each_member's_sign": {"agree": 2, "disagree": 0}, "on_each_pair's_order": {"agree": 1, "disagree": 0}, "mean_difference": 0.09, "mean_absolute_difference_as_percent_of_the_mean_size": 11.2, "mean_absolute_difference_in_changes_between_members_as_percent_of_their_mean_size": 15.4}, "RPBE-D3 against r²SCAN+rVV10": {"on_each_member's_sign": {"agree": 2, "disagree": 0}, "on_each_pair's_order": {"agree": 1, "disagree": 0}, "mean_difference": 0.2, "mean_absolute_difference_as_percent_of_the_mean_size": 24.8, "mean_absolute_difference_in_changes_between_members_as_percent_of_their_mean_size": 0.0}, "HSE06-D3 against r²SCAN+rVV10": {"on_each_member's_sign": {"agree": 2, "disagree": 0}, "on_each_pair's_order": {"agree": 1, "disagree": 0}, "mean_difference": 0.02, "mean_absolute_difference_as_percent_of_the_mean_size": 5.0, "mean_absolute_difference_in_changes_between_members_as_percent_of_their_mean_size": 61.5}, "ωB97M-V against r²SCAN+rVV10": {"on_each_member's_sign": {"agree": 2, "disagree": 0}, "on_each_pair's_order": {"agree": 1, "disagree": 0}, "mean_difference": 0.245, "mean_absolute_difference_as_percent_of_the_mean_size": 30.4, "mean_absolute_difference_in_changes_between_members_as_percent_of_their_mean_size": 23.1}}}]}